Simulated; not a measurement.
{"formula": "GeTa2O6", "space_group": "Cc", "property": "lattice thermal conductivity", "of": {"temperature_K": 300}, "method": {"name": "the phonons' Boltzmann equation with three-phonon, four-phonon and isotope scattering, and wave-like tunnelling between branches, on forces from r²SCAN", "program": "The DFT code, phono3py 4.13 and FourPhonon 1.3, with our own scripts for the force constants", "known_error": "In our test of r²SCAN near 300 K on 44 crystals that are bonded in three dimensions, it lay typically 13% above single crystals' measured values and 50% above polycrystals', and one in ten was off by a factor of 2."}, "notes": ["The crystal is taken as perfectly ordered, and any mixing of its elements on one kind of site, as in a solid solution, would usually lower the conductivity, and greatly if their masses differ widely.", "The conductivity is a mean over directions, for the perfect lattice as it is at 0 K, whether or not that survives to this temperature.", "The force constants were fitted to the forces in 142 randomly displaced supercells, with Born charges found by perturbation theory with r²SCAN.", "The strongest bonds set the cubic forces' share, which says little of a loosely held atom.", "The carriers' medians are weighted by the heat that each mode carries, and that of the free path needn't be the product of the other two. These medians follow whichever modes still carry the heat, so more scattering can raise them.", "Branches are counted from the lowest at each wavevector.", "The phonons' mesh has 378 wavevectors, and a listed mode's share of the heat is that of all its equivalent wavevectors together. The modes nearest Γ also stand for the longer waves that the mesh misses, so their shares, and those of the lowest frequencies, depend on the mesh.", "Tunnelling between branches is in the conductivity, and is left out of the shares of the heat and of the medians.", "The grains' walls are taken to scatter every phonon. The values by axis within one grain have the bulk crystal's tunnelling.", "An element's sites are numbered in the order in which the structure lists them.", "Wavevectors q are in the reciprocal axes of the conventional cell.", "The values leave out spin–orbit coupling.", "The remaining notes are on the crystal's structure and ground state.", "The gap in r²SCAN is typically 20 to 30% too narrow, by our tests."], "structure": {"cell": {"a": 16.9, "b": 4.856, "c": 5.547, "beta": 90.03}, "sites": [["Ge", "4a", 0, 0.1912, 0], ["Ta", "4a", 0.1637, 0.2474, 0.3718], ["Ta", "4a", 0.3268, 0.2544, 0.0341], ["O", "4a", 0.0618, 0.0775, 0.2991], ["O", "4a", 0.1348, 0.4578, 0.6354], ["O", "4a", 0.2103, 0.0627, 0.0495], ["O", "4a", 0.2738, 0.436, 0.3448], ["O", "4a", 0.3502, 0.044, 0.7607], ["O", "4a", 0.4235, 0.4244, 0.0804]], "relaxed_in": "r²SCAN", "starting_structure": "a guess, made by putting other elements into another crystal's structure, and relaxing or resizing it with learned potentials"}, "values": {"conductivity_W_per_m_K": 5.5, "conductivity_by_axis_W_per_m_K": {"a": 4.1, "b": 5.3, "c": 6.9}, "isotopically_pure_conductivity_W_per_m_K": 5.5, "conductivity_in_100_nm_grains_W_per_m_K": 3.4, "conductivity_by_axis_within_one_100_nm_grain_W_per_m_K": {"a": 2.4, "b": 3.4, "c": 4.6}, "frequency_below_which_heat_is_carried_in_100_nm_grains_cm-1": {"50%": 64, "90%": 269}, "percent_of_heat_by_the_lowest_three_branches_in_100_nm_grains": 64, "lattice_thermal_diffusivity_mm2_per_s": 2.2, "isochoric_heat_capacity_MJ_per_m3_K": 2.52, "heat_carriers": {"median_free_path_nm": 64, "median_speed_km_per_s": 2.7, "median_lifetime_ps": 23, "percent_of_heat_capacity_that_carries_half_the_heat": 0.5}, "frequency_below_which_heat_is_carried_cm-1": {"50%": 49, "90%": 150}, "percent_of_heat_by_frequency_cm-1": {"0 to 50": 51, "50 to 100": 30, "100 to 150": 9, "150 to 200": 2, "200 to 250": 1, "250 to 300": 2, "over 300": 5}, "percent_of_heat_by_branch": {"1": 30, "2": 26, "3": 22, "4": 2, "5": 1, "6": 2, "7 to 54": 17}, "modes_that_carry_the_most_heat": [{"branch": 3, "at": "q = (0, 1/9, 0)", "equivalent_wavevectors": 2, "frequency_cm-1": 39, "speed_km_per_s": 5.0, "lifetime_ps": 46, "percent_of_heat": 4.1}, {"branch": 3, "at": "q = (1/3, 0, 0)", "equivalent_wavevectors": 2, "frequency_cm-1": 33, "speed_km_per_s": 4.9, "lifetime_ps": 51, "percent_of_heat": 3.5}, {"branch": 3, "at": "q = (0, 0, 1/7)", "equivalent_wavevectors": 2, "frequency_cm-1": 45, "speed_km_per_s": 5.0, "lifetime_ps": 33, "percent_of_heat": 3.5}, {"branch": 3, "at": "q = (1/3, 1/9, 0)", "equivalent_wavevectors": 4, "frequency_cm-1": 51, "speed_km_per_s": 4.6, "lifetime_ps": 23, "percent_of_heat": 2.9}, {"branch": 2, "at": "q = (1/3, 1/9, 0)", "equivalent_wavevectors": 4, "frequency_cm-1": 34, "speed_km_per_s": 3.7, "lifetime_ps": 32, "percent_of_heat": 2.6}, {"branch": 1, "at": "q = (1/3, 0, 0)", "equivalent_wavevectors": 2, "frequency_cm-1": 16, "speed_km_per_s": 2.4, "lifetime_ps": 160, "percent_of_heat": 2.5}, {"branch": 1, "at": "q = (0, 0, 1/7)", "equivalent_wavevectors": 2, "frequency_cm-1": 24, "speed_km_per_s": 2.9, "lifetime_ps": 68, "percent_of_heat": 2.3}, {"branch": 2, "at": "q = (1/3, 0, 0)", "equivalent_wavevectors": 2, "frequency_cm-1": 19, "speed_km_per_s": 2.9, "lifetime_ps": 99, "percent_of_heat": 2.3}], "heat_capacity_weighted_anharmonic_linewidth_percent_of_frequency": 2.4, "cubic_forces_at_classical_thermal_displacements_percent_of_harmonic": 14, "four_phonon_percent_of_heat_carrying_phonons_scattering": 4, "tunnelling_percent_of_conductivity": 9}, "ground_state": {"method": "r²SCAN", "program": "dft", "energy_above_hull_meV_per_atom": 18, "magnetic_order": "none"}, "notes_on_the_results": {"notes": ["The conductivity would be 4% higher without four-phonon scattering, and unchanged in the relaxation-time approximation.", "Our own correction for the longest sound waves, which phono3py's mesh samples poorly, gives 17% of the conductivity.", "Tunnelling isn't calculated again for the mean values without four-phonon scattering, with one isotope of each element and in grains, but is held at 0.46 W/(m K).", "By the fitted force constants, the lowest optical mode at Γ is 78 cm⁻¹, moving the atoms mostly along c, with 52% of its kinetic energy on Ge and 42% on Ta (38% on Ta2); and the lowest mode of the waves that double the cell, at the zone-boundary point q = (1, 0, 0), is 36 cm⁻¹, moving the atoms mostly along c, with 81% of its kinetic energy on Ta (44% on Ta2 and 37% on Ta1) and 16% on O. Under 40 cm⁻¹ the fit can be off by tens of cm⁻¹, and can hide a weak instability.", "A separate calculation of its harmonic spectrum, by frozen waves, found no imaginary mode at its own wavevectors."]}, "run_times": {"this_property": ["Drawing of randomly displaced supercells: 3 s on 4 vCPUs (AMD EPYC).", "r²SCAN single point, 136 runs: from 8 s (54 atoms, 2×2×2 k-mesh) to 35 s (90 atoms, 2×2×2 k-mesh) on 16 vCPUs, summing to 33 min.", "r²SCAN single point, 10 runs: from 21 s (54 atoms, 6 k-points) to 31 s (90 atoms, 2 k-points) on 4 vCPUs (AMD EPYC), summing to 4.2 min.", "r²SCAN DFPT permittivity and Born charges with their ground state (18 atoms, 72 k-points, further k-points of its own for the field's response): 17 s on 16 vCPUs (AMD EPYC).", "phono3py and FourPhonon, phonon Boltzmann transport with three-phonon scattering and randomly sampled four-phonon processes, after a fit of force constants to given forces (18 atoms, 378 three-phonon q-points): 10 min on 16 vCPUs (AMD EPYC).", "Together these used 12 vCPU-hours."]}}